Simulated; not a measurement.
{"material": "amorphous Al₅₀Si₅₀ oxide", "family": "silicate, aluminate and oxynitride glasses", "design": {"Al": 50, "Mg": 0, "Sr": 0, "La": 0, "Y": 0, "Sc": 0, "Ta": 0, "Ti": 0, "nitrogen": 0}, "nominal_atomic_percent": {"Al": 18.18, "Si": 18.18, "O": 63.64}, "method": "One small cell of this glass, which a learned potential quenched from the melt. r²SCAN in the DFT code relaxed the atoms without spin, in a cell whose volume the potential had set, and HSE06 was run on the result. A gap lies between a cell's highest filled and lowest empty levels at Γ, so tail and defect states count. The formation energy is from the elements' crystals and O₂ and N₂ molecules, with no correction. The quench is many orders of magnitude faster than any real melt's, and the glass has no hydrogen or pores, so a deposited film may be denser or lighter. This composition may crystallise or unmix when it is really melted.", "check_against_measurements": "None of these values has been checked against measurements.", "atoms_in_the_cell": {"Al": 14, "O": 49, "Si": 14}, "shows_crystalline_order": false, "formation_energy_ev_per_atom": -2.978, "r2scan_gap_ev": 4.522, "hse06_gap_ev": 5.61, "relaxation": {"converged": true, "steps": 5, "energy_change_ev": -0.081, "largest_force_left_ev_per_angstrom": 0.033}, "structure_from_the_learned_potential": {"cubic_cell_side_angstrom": 10.157, "positions_angstrom": {"Al": [[7.567, 3.599, 9.213], [9.013, 9.562, 5.251], [0.158, 4.787, 4.641], [2.613, 1.736, 8.193], [6.021, 1.578, 7.965], [9.218, 5.069, 1.539], [5.99, 4.841, 0.796], [0.251, 2.812, 9.893], [2.311, 7.303, 4.893], [6.066, 5.833, 7.752], [0.216, 4.258, 7.655], [4.0, 5.738, 2.804], [8.163, 2.786, 5.963], [6.956, 7.741, 6.226]], "O": [[7.69, 0.57, 1.91], [2.402, 8.744, 5.791], [7.091, 6.532, 4.745], [8.876, 8.347, 3.953], [2.506, 9.74, 1.525], [7.709, 4.39, 0.929], [8.723, 8.279, 6.519], [5.477, 5.193, 6.277], [5.14, 6.311, 1.435], [7.721, 6.282, 7.308], [0.946, 3.589, 3.714], [6.138, 10.046, 8.431], [0.391, 3.834, 1.213], [7.322, 3.818, 4.867], [0.332, 0.157, 5.586], [9.719, 3.761, 6.066], [3.961, 8.792, 9.49], [9.284, 3.876, 8.998], [8.01, 1.033, 5.346], [9.509, 1.422, 0.157], [6.232, 4.898, 9.166], [5.288, 4.871, 3.596], [9.963, 6.447, 0.883], [3.496, 7.066, 3.73], [2.554, 1.16, 6.587], [9.181, 7.85, 8.971], [7.49, 6.994, 2.12], [5.629, 7.593, 7.612], [9.431, 9.029, 1.006], [1.097, 6.142, 5.078], [2.279, 2.174, 1.889], [2.715, 4.82, 2.125], [5.733, 8.909, 2.28], [1.483, 8.151, 9.909], [0.199, 0.695, 2.532], [6.521, 9.166, 5.37], [0.184, 6.001, 7.545], [6.369, 7.953, 10.045], [1.403, 3.087, 8.493], [4.82, 3.593, 0.955], [7.412, 2.756, 7.554], [2.075, 0.544, 9.319], [6.567, 2.22, 9.71], [5.061, 0.952, 1.182], [5.541, 1.402, 6.288], [4.3, 2.059, 8.851], [2.389, 0.524, 3.999], [5.849, 0.939, 3.706], [9.145, 5.559, 3.372]], "Si": [[9.152, 7.06, 7.598], [6.357, 0.597, 5.195], [6.122, 0.338, 2.249], [2.532, 9.373, 10.079], [5.057, 2.22, 0.194], [1.93, 0.126, 5.535], [5.47, 8.689, 8.885], [10.094, 7.844, 0.15], [1.676, 3.639, 2.302], [1.847, 0.709, 2.506], [6.151, 7.628, 1.439], [8.228, 6.953, 3.561], [6.224, 4.972, 4.871], [9.225, 0.415, 1.369]]}}, "structure_relaxed_by_dft": {"cubic_cell_side_angstrom": 10.157, "positions_angstrom": {"Al": [[7.578, 3.576, 9.204], [9.031, 9.582, 5.24], [0.167, 4.785, 4.643], [2.617, 1.728, 8.199], [6.033, 1.571, 7.948], [9.22, 5.083, 1.521], [5.987, 4.823, 0.806], [0.271, 2.815, 9.914], [2.332, 7.297, 4.897], [6.071, 5.822, 7.753], [0.218, 4.27, 7.672], [4.02, 5.713, 2.848], [8.193, 2.772, 5.954], [6.947, 7.743, 6.224]], "O": [[7.673, 0.545, 1.896], [2.358, 8.749, 5.778], [7.119, 6.537, 4.737], [8.89, 8.378, 3.923], [2.461, 9.723, 1.541], [7.703, 4.378, 0.942], [8.718, 8.265, 6.477], [5.494, 5.198, 6.258], [5.135, 6.303, 1.431], [7.717, 6.296, 7.312], [0.911, 3.546, 3.732], [6.135, 10.027, 8.386], [0.404, 3.86, 1.225], [7.373, 3.827, 4.864], [0.323, 0.208, 5.608], [9.736, 3.764, 6.084], [3.956, 8.844, 9.507], [9.291, 3.878, 9.016], [7.99, 1.015, 5.338], [9.506, 1.44, 0.183], [6.232, 4.876, 9.165], [5.348, 4.839, 3.571], [9.937, 6.447, 0.807], [3.582, 7.031, 3.814], [2.574, 1.171, 6.59], [9.18, 7.918, 8.927], [7.487, 7.0, 2.113], [5.599, 7.575, 7.629], [9.443, 9.029, 1.0], [1.118, 6.132, 5.061], [2.225, 2.164, 1.872], [2.705, 4.809, 2.21], [5.711, 8.891, 2.3], [1.476, 8.16, 9.878], [0.172, 0.674, 2.56], [6.469, 9.156, 5.383], [0.178, 6.01, 7.568], [6.361, 7.973, 10.05], [1.417, 3.1, 8.507], [4.821, 3.569, 0.944], [7.42, 2.765, 7.539], [2.05, 0.567, 9.341], [6.58, 2.194, 9.695], [5.063, 0.935, 1.17], [5.543, 1.431, 6.271], [4.312, 2.035, 8.851], [2.383, 0.54, 4.003], [5.833, 0.942, 3.701], [9.171, 5.593, 3.348]], "Si": [[9.15, 7.079, 7.583], [6.334, 0.59, 5.195], [6.105, 0.317, 2.25], [2.51, 9.388, 10.092], [5.077, 2.206, 0.18], [1.929, 0.14, 5.538], [5.453, 8.699, 8.885], [10.086, 7.861, 0.11], [1.663, 3.628, 2.332], [1.817, 0.703, 2.516], [6.142, 7.622, 1.444], [8.245, 6.978, 3.549], [6.262, 4.967, 4.858], [9.218, 0.41, 1.385]]}}, "run_times": ["a learned potential's quench at 7 K/ps in LAMMPS, 4 melts to a run, 4 runs (399 to 404 atoms): 4,184 to 4,229 s each on 4 vCPUs (AMD EPYC).", "a learned potential's quench of 6 small cells in LAMMPS (77 atoms): 222 s on 4 vCPUs (AMD EPYC).", "r²SCAN relaxation, 6 runs (77 atoms): 13 to 44 s each on 16 vCPUs (AMD EPYC).", "r²SCAN single point, 6 runs (77 atoms): 6 to 14 s each on 16 vCPUs (AMD EPYC, Intel Xeon).", "HSE06 single point, 6 runs (77 atoms): 20 to 66 s each on 16 vCPUs (AMD EPYC)."]}